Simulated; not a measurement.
{"series": "Adsorption of the hydrides of Si, P, S and Cl on amorphous SiO₂ with 2.1 OSiMe₃ and 2.1 OH per nm², beyond DFT", "what_changes": "the element", "about": "These values are gathered from the members' own records, and the series may have further members that aren't given here. A pair of members is compared in the methods that have both. The methods disagree on it if two put it in opposite orders, each by more than any stated margin, and it's otherwise too close to tell if one is within that margin. Signs are counted likewise. A percentage is null where the mean size is within the margin. Agreement between methods doesn't show that they're right.", "quantities": [{"quantity": "adsorption energy, in eV", "methods_and_checks": ["Plane-wave PAW DFT, with one adsorbate in a periodic slab's cell. A learned potential proposed the poses, r²SCAN+rVV10 relaxed the best, and the other functionals took its lowest structure, which they relaxed again on metals and left as it was elsewhere, so another form may be lower in them. Each value is for the lowest structure found in which the adsorbate stays whole, counted from the clean slab and the free adsorbate, and is negative for binding. A member that reacted in every start, or in effect in its lowest structure, is missing. Reactions weren't searched for and no barrier was calculated, so a member with no remark on a lower product may be only metastable too. Members can also differ in their cell, as each one's coverage shows, and unlike surfaces in their slab's thickness and in how fully they're ended. The methods beyond DFT are single points on r²SCAN+rVV10's structures. The RPA takes the whole slab and PBEsol's orbitals, and rSE adds renormalised single excitations. A CCSD(T)-corrected value is RPA+rSE's on the slab, or failing that r²SCAN+rVV10's, plus CCSD(T)'s difference from it on a capped cluster."], "members": [{"member": "SiH4", "note": "0.7 per nm²; no bond to the surface, reaching below the outermost atoms; counted from a metastable form of the clean slab; in r²SCAN+rVV10 its class is unchecked against measurements; its own record has a doubt; in CCSD(T) its class is unchecked against measurements", "CCSD(T)-corrected": -0.31, "RPA+rSE": -0.32, "RPA": -0.2, "r²SCAN+rVV10": -0.31, "rev-vdW-DF2": -0.27, "RPBE-D3": -0.25, "HSE06-D3": -0.39, "ωB97M-V": -0.39}, {"member": "H2S", "note": "0.7 per nm²; hydrogen-bonded, reaching below the outermost atoms; counted from a metastable form of the clean slab; in r²SCAN+rVV10 its class is unchecked against measurements; in CCSD(T) its class is unchecked against measurements", "CCSD(T)-corrected": -0.32, "RPA+rSE": -0.32, "RPA": -0.24, "r²SCAN+rVV10": -0.34, "rev-vdW-DF2": -0.33, "RPBE-D3": -0.36, "HSE06-D3": -0.39, "ωB97M-V": -0.34}, {"member": "HCl", "note": "0.7 per nm²; hydrogen-bonded, reaching below the outermost atoms; counted from a metastable form of the clean slab; in r²SCAN+rVV10 its class is unchecked against measurements; in CCSD(T) its class is unchecked against measurements", "CCSD(T)-corrected": -0.35, "RPA+rSE": -0.36, "RPA": -0.27, "r²SCAN+rVV10": -0.41, "rev-vdW-DF2": -0.39, "RPBE-D3": -0.37, "HSE06-D3": -0.43, "ωB97M-V": -0.38}], "agreement": {"margin": 0.05, "all methods": {"on_each_member's_sign": {"agree": 3, "disagree": 0}, "on_each_pair's_order": {"agree": 0, "disagree": 0, "too_close_to_tell": 3}}, "RPA+rSE against CCSD(T)-corrected": {"on_each_member's_sign": {"agree": 3, "disagree": 0}, "on_each_pair's_order": {"agree": 0, "disagree": 0, "too_close_to_tell": 3}, "mean_difference": -0.00667, "mean_absolute_difference_as_percent_of_the_mean_size": 2.0, "mean_absolute_difference_in_changes_between_members_as_percent_of_their_mean_size": null}, "RPA against CCSD(T)-corrected": {"on_each_member's_sign": {"agree": 3, "disagree": 0}, "on_each_pair's_order": {"agree": 0, "disagree": 0, "too_close_to_tell": 3}, "mean_difference": 0.09, "mean_absolute_difference_as_percent_of_the_mean_size": 27.6, "mean_absolute_difference_in_changes_between_members_as_percent_of_their_mean_size": null}, "r²SCAN+rVV10 against CCSD(T)-corrected": {"on_each_member's_sign": {"agree": 3, "disagree": 0}, "on_each_pair's_order": {"agree": 0, "disagree": 0, "too_close_to_tell": 3}, "mean_difference": -0.0267, "mean_absolute_difference_as_percent_of_the_mean_size": 8.2, "mean_absolute_difference_in_changes_between_members_as_percent_of_their_mean_size": null}, "rev-vdW-DF2 against CCSD(T)-corrected": {"on_each_member's_sign": {"agree": 3, "disagree": 0}, "on_each_pair's_order": {"agree": 0, "disagree": 0, "too_close_to_tell": 3}, "mean_difference": -0.00333, "mean_absolute_difference_as_percent_of_the_mean_size": 9.2, "mean_absolute_difference_in_changes_between_members_as_percent_of_their_mean_size": null}, "RPBE-D3 against CCSD(T)-corrected": {"on_each_member's_sign": {"agree": 3, "disagree": 0}, "on_each_pair's_order": {"agree": 0, "disagree": 0, "too_close_to_tell": 3}, "mean_difference": 0.0, "mean_absolute_difference_as_percent_of_the_mean_size": 12.2, "mean_absolute_difference_in_changes_between_members_as_percent_of_their_mean_size": null}, "HSE06-D3 against CCSD(T)-corrected": {"on_each_member's_sign": {"agree": 3, "disagree": 0}, "on_each_pair's_order": {"agree": 0, "disagree": 0, "too_close_to_tell": 3}, "mean_difference": -0.0767, "mean_absolute_difference_as_percent_of_the_mean_size": 23.5, "mean_absolute_difference_in_changes_between_members_as_percent_of_their_mean_size": null}, "ωB97M-V against CCSD(T)-corrected": {"on_each_member's_sign": {"agree": 3, "disagree": 0}, "on_each_pair's_order": {"agree": 0, "disagree": 0, "too_close_to_tell": 3}, "mean_difference": -0.0433, "mean_absolute_difference_as_percent_of_the_mean_size": 13.3, "mean_absolute_difference_in_changes_between_members_as_percent_of_their_mean_size": null}}}]}